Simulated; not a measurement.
{"material": "F-43m ZnS(110) on R-3 MgPdF₆(01-12)", "family": "junctions of semiconductors and insulators", "design": {"substrate": "MgPdF6", "film": "ZnS", "fit": 1}, "method": "One abrupt interface between two stoichiometric slabs in vacuum, at 0 K, with the film strained to the substrate. Indices are on the axes of each space group's standard setting. Each crystal was relaxed beforehand in r²SCAN+rVV10 in VASP. The learned potential PET-MAD ranked its faces and endings, and with D3 chose the arrangement, and but for magnetic metals and some other magnets set the film's thinning and inner displacements and each slab's far face, which DFT holds as they are. r²SCAN+rVV10 in our DFT code (PAW, 480 eV, dipole correction) relaxed up to 6 Å on each side of the interface, and the same atoms of each slab alone, for up to three pairs of endings. The values are those of the pair with the highest work of separation less the cost of its two cuts, which is the potential's less what the bare slabs gain in DFT. Band edges are those of the unstrained bulk crystals in HSE06, plus any spin–orbit shift from r²SCAN in VASP, lined up by the atoms' potentials in each slab's middle, and followed to the interface along any field there.", "check_against_measurements": {"summary": "The valence offsets were compared with published measurements on 103 pairs, whatever face was measured, and the conduction offsets on 40, many of them derived from measured gaps. They were 0.91 and 0.93 eV off (root mean square). Half of the valence offsets were within 0.38 eV, but 19 missed by over 1 eV, and the worst by 3.9 eV. Sorted afterwards, those with a face that is said to be made neutral by a partly filled plane, or with a warning of a field, did no better than predicting no change, and those with a gap of over 6 eV were about 1.2 eV off. The work and the dipole are unchecked. About a fifth of the library was added after this comparison: most of its magnets, ordered alloys and semimetals, every crystal of over 24 atoms, and those with Pr, Nd or a noble gas.", "properties": {"valence offset": {"bar": "missed, with a mean error in a change of 0.92 eV, against a bar of 0.35 and 1.76 for predicting no change", "least_change_taken_as_resolved": "0.95 eV"}, "conduction offset": {"bar": "missed, with a mean error in a change of 0.70 eV, against a bar of 0.35 and 1.42 for predicting no change", "least_change_taken_as_resolved": "0.95 eV"}}}, "known_limit": "Our DFT code often warns that a k-mesh, which is shifted off Γ, lacks the crystal's symmetry. For 107 bulk crystals with that warning, the HSE06 gaps were within 0.1 eV of VASP's. Its effect on the slabs is untested.", "warnings": ["Nothing tests how far the two crystals would react in time, or whether this interface could be grown. Other faces, endings or oxygen contents can give very different values."], "caution": "Some of these results are doubtful; see the notes after them.", "substrate": {"formula": "MgPdF6", "space_group": "R-3", "lattice_lengths_A": [4.859, 4.859, 13.521], "face": "(01-12)", "cells_in_the_ending": 1, "outer_planes_before_relaxing": "F, F₂ at 1.2 Å, MgPd at 1.8 Å, F₂ at 2.3 Å (the cut goes through a plane of F₂, and leaves it partly filled, with F)", "on_the_relaxed_bare_face": "each element's outermost atom lies at a depth of 0.0 Å for F, 1.7 Å for Pd and 1.9 Å for Mg", "hse06_gap_eV": 4.24, "r2scan_rvv10_gap_without_spin_orbit_coupling_eV": 2.47, "spin_orbit_coupling_included": true, "bare_ionisation_energy_eV": 11.01, "bare_electron_affinity_eV": 6.78}, "film": {"formula": "ZnS", "space_group": "F-43m", "lattice_lengths_A": [5.37, 5.37, 5.37], "face": "(110)", "cells_in_the_ending": 1, "outer_planes_before_relaxing": "ZnS, ZnS at 1.9 Å", "on_the_relaxed_bare_face": "each element's outermost atom lies at a depth of 0.0 Å for S and 0.6 Å for Zn", "note": "The lattice lengths are the unstrained crystal's, and the bare levels the strained film's.", "hse06_gap_eV": 3.4, "r2scan_rvv10_gap_without_spin_orbit_coupling_eV": 2.7, "spin_orbit_coupling_included": true, "bare_ionisation_energy_eV": 6.79, "bare_electron_affinity_eV": 3.39}, "fit": "4 cells of ZnS(110) on 3 of MgPdF₆(01-12), with [001] along [01-1-1], in 77.4 Å² and 224 atoms; the film is strained by −1.1% and −4.0% in the plane and +1.8% along its normal", "values": {"valence_offset_eV": 3.06, "conduction_offset_eV": 2.23, "work_of_separation_J_per_m2": 0.56, "shortest_distance_across_A": 2.03, "interface_dipole_eV": -1.16, "alignment": "staggered (type II), with the lower conduction edge in MgPdF₆ and the higher valence edge in ZnS"}, "standard_errors": {}, "definitions": {"valence_offset_eV": "The film's valence edge less the substrate's.", "conduction_offset_eV": "The film's conduction edge less the substrate's.", "work_of_separation_J_per_m2": "The energy to part the interface into two relaxed slabs, with the film still strained.", "shortest_distance_across_A": "The shortest distance between an atom of the substrate and one of the film.", "interface_dipole_eV": "How far joining raises the film's levels against the substrate's, from where a common vacuum level puts them."}, "search": ["the learned potential PET-MAD, with D3's dispersion, relaxed 32 placings, and has a work of separation of 0.79 J/m² for this one", "MgPdF₆ ends, before relaxing and in one cell of its face, in F, F₂ at 1.2 Å, MgPd at 1.8 Å, F₂ at 2.3 Å (the cut goes through a plane of F₂, and leaves it partly filled, with F)", "ZnS ends, before relaxing and in one cell of its face, in ZnS, ZnS at 1.9 Å"], "other_endings": [], "bonding": "shortest distance across 2.03 Å (Zn–F, the film's atom first); contacts within 1.17 times their covalent radii and 0.7 Å of both atoms' shortest: Zn–F 2.6 per nm² at 2.03–2.07 Å", "structure": {"cell_A": [[0.0, 5.309, 0.0], [-14.577, 0.0, 0.0], [0.0, 0.0, 53.76]], "symbols": "F F F Mg Pd F F F F F F Mg Pd F F F F F F Mg Pd F F F F F F Mg Pd F F F F F F Mg Pd F F F F F F Mg Pd F F F F F F Mg Pd F F F F F F Mg Pd F F F F F F Mg Pd F F F F F F Mg Pd F F F F F F Mg Pd F F F F F F Mg Pd F F F F F F Mg Pd F F F F F F Mg Pd F F F F F F Mg Pd F F F F F F Mg Pd F F F F F F Mg Pd F F F F F F Mg Pd F F F Zn S Zn S Zn S Zn S Zn S Zn S Zn S Zn S Zn S Zn S Zn S Zn S Zn S Zn S Zn S Zn S Zn S Zn S Zn S Zn S Zn S Zn S Zn S Zn S Zn S Zn S Zn S Zn S Zn S Zn S Zn S Zn S Zn S Zn S Zn S Zn S Zn S Zn S Zn S Zn S", "substrate_atoms": 144, "positions_from_the_learned_potential_A": [[-5.55, 2.33, 6.61], [-8.17, 3.16, 7.79], [-8.84, 0.51, 7.79], [-7.37, 4.76, 8.54], [-9.71, 2.14, 8.32], [-5.69, 3.79, 8.84], [-6.39, 1.12, 8.83], [-9.0, 1.93, 10.14], [-8.09, 4.59, 10.31], [-5.76, 0.05, 11.44], [-6.48, 2.74, 11.47], [-9.71, 1.72, 11.99], [-7.3, 4.38, 12.04], [-8.11, 0.71, 12.56], [-8.84, 3.4, 12.58], [-6.55, 4.15, 13.78], [-5.59, 1.51, 13.85], [-8.16, 2.26, 15.05], [-8.9, 4.95, 15.07], [-7.29, 3.95, 15.6], [-9.72, 1.29, 15.6], [-5.68, 2.94, 16.14], [-6.42, 0.32, 16.15], [-8.98, 1.07, 17.36], [-8.02, 3.74, 17.42], [-5.73, 4.49, 18.63], [-6.47, 1.87, 18.64], [-9.72, 0.86, 19.18], [-7.29, 3.52, 19.18], [-8.11, 5.16, 19.71], [-8.84, 2.54, 19.72], [-6.55, 3.29, 20.93], [-5.59, 0.65, 20.99], [-8.16, 1.4, 22.2], [-8.9, 4.09, 22.21], [-7.29, 3.08, 22.75], [-9.72, 0.43, 22.74], [-5.69, 2.06, 23.33], [-6.39, 4.75, 23.35], [-8.96, 0.2, 24.5], [-8.05, 2.81, 24.71], [-5.8, 3.65, 25.93], [-6.52, 0.96, 26.05], [-9.73, 0.04, 26.23], [-7.34, 2.65, 26.48], [-8.23, 4.28, 26.95], [-8.89, 1.63, 27.09], [-6.52, 2.57, 28.27], [-0.69, 2.33, 6.61], [-3.31, 3.16, 7.79], [-3.98, 0.51, 7.79], [-2.51, 4.76, 8.54], [-4.85, 2.14, 8.32], [-0.84, 3.79, 8.84], [-1.54, 1.12, 8.83], [-4.14, 1.93, 10.14], [-3.23, 4.59, 10.31], [-0.9, 0.05, 11.44], [-1.62, 2.74, 11.47], [-4.85, 1.72, 11.99], [-2.44, 4.38, 12.04], [-3.25, 0.71, 12.56], [-3.99, 3.4, 12.58], [-1.69, 4.15, 13.78], [-0.74, 1.51, 13.85], [-3.3, 2.26, 15.05], [-4.04, 4.95, 15.07], [-2.43, 3.95, 15.6], [-4.86, 1.29, 15.6], [-0.82, 2.94, 16.14], [-1.56, 0.32, 16.15], [-4.12, 1.07, 17.36], [-3.17, 3.74, 17.42], [-0.87, 4.49, 18.63], [-1.61, 1.87, 18.64], [-4.86, 0.86, 19.18], [-2.43, 3.52, 19.18], [-3.25, 5.16, 19.71], [-3.99, 2.54, 19.72], [-1.69, 3.29, 20.93], [-0.74, 0.65, 20.99], [-3.3, 1.4, 22.2], [-4.04, 4.09, 22.21], [-2.42, 3.09, 22.73], [-4.86, 0.43, 22.73], [-0.83, 2.06, 23.33], [-1.54, 4.76, 23.34], [-4.06, 0.21, 24.47], [-3.2, 2.85, 24.61], [-0.95, 3.64, 25.89], [-1.71, 0.98, 25.96], [-4.84, 0.02, 26.16], [-2.52, 2.67, 26.38], [-3.35, 4.31, 26.9], [-4.09, 1.67, 26.93], [-1.87, 2.57, 28.21], [-10.4, 2.33, 6.61], [-13.02, 3.16, 7.79], [-13.7, 0.51, 7.79], [-12.23, 4.76, 8.54], [-14.57, 2.14, 8.32], [-10.55, 3.79, 8.84], [-11.25, 1.12, 8.83], [-13.86, 1.93, 10.14], [-12.95, 4.59, 10.31], [-10.62, 0.05, 11.44], [-11.34, 2.74, 11.47], [-14.57, 1.72, 11.99], [-12.16, 4.38, 12.04], [-12.97, 0.71, 12.56], [-13.7, 3.4, 12.58], [-11.41, 4.15, 13.78], [-10.45, 1.51, 13.85], [-13.02, 2.26, 15.05], [-13.76, 4.95, 15.07], [-12.15, 3.95, 15.6], [-14.58, 1.29, 15.6], [-10.54, 2.94, 16.14], [-11.27, 0.32, 16.15], [-13.84, 1.07, 17.36], [-12.88, 3.74, 17.42], [-10.59, 4.49, 18.63], [-11.33, 1.87, 18.64], [-14.58, 0.86, 19.18], [-12.15, 3.52, 19.18], [-12.97, 5.16, 19.71], [-13.7, 2.54, 19.72], [-11.41, 3.29, 20.93], [-10.45, 0.65, 20.99], [-13.02, 1.4, 22.2], [-13.76, 4.09, 22.21], [-12.14, 3.09, 22.74], [-14.58, 0.43, 22.74], [-10.55, 2.06, 23.34], [-11.25, 4.75, 23.35], [-13.81, 0.22, 24.5], [-12.85, 2.88, 24.64], [-10.68, 3.65, 26.09], [-11.41, 1.01, 26.06], [-0.05, 0.03, 26.2], [-12.29, 2.68, 26.46], [-13.14, 4.32, 26.96], [-13.87, 1.68, 26.94], [-11.87, 2.48, 28.35], [-7.49, 3.76, 46.55], [-9.31, 2.65, 47.15], [-5.67, 1.51, 45.16], [-7.49, 0.11, 45.03], [-7.49, 4.13, 43.1], [-5.66, 2.74, 43.16], [-9.31, 1.49, 41.2], [-7.49, 0.11, 41.2], [-7.49, 4.15, 39.27], [-9.31, 2.76, 39.27], [-5.67, 1.49, 37.33], [-7.49, 0.11, 37.33], [-7.49, 4.15, 35.4], [-5.66, 2.76, 35.4], [-5.64, 1.48, 33.47], [-7.49, 0.12, 33.52], [-7.47, 4.17, 31.56], [-5.65, 2.8, 31.61], [-5.78, 1.42, 29.79], [-7.49, 5.28, 29.62], [-11.14, 3.76, 46.55], [-12.96, 2.65, 47.15], [-9.31, 1.51, 45.16], [-11.13, 0.11, 45.03], [-11.13, 4.13, 43.1], [-9.31, 2.74, 43.16], [-12.95, 1.49, 41.2], [-11.13, 0.11, 41.2], [-11.13, 4.15, 39.27], [-12.95, 2.76, 39.27], [-9.31, 1.49, 37.33], [-11.13, 0.11, 37.33], [-11.13, 4.15, 35.4], [-9.31, 2.76, 35.4], [-9.34, 1.46, 33.49], [-11.15, 0.08, 33.46], [-11.16, 4.12, 31.47], [-9.31, 2.77, 31.61], [-9.31, 1.15, 30.04], [-11.07, 5.24, 29.51], [-0.2, 3.76, 46.55], [-2.03, 2.65, 47.15], [-12.95, 1.51, 45.16], [-0.2, 0.11, 45.03], [-0.2, 4.13, 43.1], [-12.95, 2.74, 43.16], [-2.02, 1.49, 41.2], [-0.2, 0.11, 41.2], [-0.2, 4.15, 39.27], [-2.02, 2.76, 39.27], [-12.95, 1.49, 37.33], [-0.2, 0.11, 37.33], [-0.2, 4.15, 35.4], [-12.95, 2.76, 35.4], [-12.98, 1.48, 33.45], [-0.2, 0.08, 33.44], [-0.19, 4.18, 31.38], [-12.98, 2.73, 31.52], [-12.87, 1.29, 29.69], [-0.19, 0.07, 29.44], [-3.85, 3.76, 46.55], [-5.67, 2.65, 47.15], [-2.02, 1.51, 45.16], [-3.84, 0.11, 45.03], [-3.84, 4.13, 43.1], [-2.02, 2.74, 43.16], [-5.67, 1.49, 41.2], [-3.84, 0.11, 41.2], [-3.84, 4.15, 39.27], [-5.66, 2.76, 39.27], [-2.02, 1.49, 37.33], [-3.84, 0.11, 37.33], [-3.84, 4.15, 35.4], [-2.02, 2.76, 35.4], [-2.0, 1.5, 33.44], [-3.83, 0.11, 33.48], [-3.85, 4.23, 31.45], [-2.03, 2.81, 31.54], [-2.03, 1.33, 29.76], [-3.93, 0.15, 29.56]], "relaxed_positions_A": [[-5.55, 2.33, 6.61], [-8.17, 3.16, 7.79], [-8.84, 0.51, 7.79], [-7.37, 4.76, 8.54], [-9.71, 2.14, 8.32], [-5.69, 3.79, 8.84], [-6.39, 1.12, 8.83], [-9.0, 1.93, 10.14], [-8.09, 4.59, 10.31], [-5.76, 0.05, 11.44], [-6.48, 2.74, 11.47], [-9.71, 1.72, 11.99], [-7.3, 4.38, 12.04], [-8.11, 0.71, 12.56], [-8.84, 3.4, 12.58], [-6.55, 4.15, 13.78], [-5.59, 1.51, 13.85], [-8.16, 2.26, 15.05], [-8.9, 4.95, 15.07], [-7.29, 3.95, 15.6], [-9.72, 1.29, 15.6], [-5.68, 2.94, 16.14], [-6.42, 0.32, 16.15], [-8.98, 1.07, 17.36], [-8.02, 3.74, 17.42], [-5.73, 4.49, 18.63], [-6.47, 1.87, 18.64], [-9.72, 0.86, 19.18], [-7.29, 3.52, 19.18], [-8.11, 5.16, 19.71], [-8.84, 2.54, 19.72], [-6.55, 3.29, 20.93], [-5.59, 0.65, 20.99], [-8.16, 1.4, 22.2], [-8.9, 4.09, 22.21], [-7.3, 3.08, 22.8], [-9.71, 0.43, 22.75], [-5.68, 2.06, 23.31], [-6.4, 4.76, 23.32], [-8.98, 0.2, 24.51], [-8.03, 2.8, 24.66], [-5.75, 3.68, 25.88], [-6.48, 0.97, 26.03], [-9.73, 0.05, 26.29], [-7.31, 2.66, 26.46], [-8.22, 4.3, 26.91], [-8.9, 1.63, 27.1], [-6.52, 2.59, 28.23], [-0.69, 2.33, 6.61], [-3.31, 3.16, 7.79], [-3.98, 0.51, 7.79], [-2.51, 4.76, 8.54], [-4.85, 2.14, 8.32], [-0.84, 3.79, 8.84], [-1.54, 1.12, 8.83], [-4.14, 1.93, 10.14], [-3.23, 4.59, 10.31], [-0.9, 0.05, 11.44], [-1.62, 2.74, 11.47], [-4.85, 1.72, 11.99], [-2.44, 4.38, 12.04], [-3.25, 0.71, 12.56], [-3.99, 3.4, 12.58], [-1.69, 4.15, 13.78], [-0.74, 1.51, 13.85], [-3.3, 2.26, 15.05], [-4.04, 4.95, 15.07], [-2.43, 3.95, 15.6], [-4.86, 1.29, 15.6], [-0.82, 2.94, 16.14], [-1.56, 0.32, 16.15], [-4.12, 1.07, 17.36], [-3.17, 3.74, 17.42], [-0.87, 4.49, 18.63], [-1.61, 1.87, 18.64], [-4.86, 0.86, 19.18], [-2.43, 3.52, 19.18], [-3.25, 5.16, 19.71], [-3.99, 2.54, 19.72], [-1.69, 3.29, 20.93], [-0.74, 0.65, 20.99], [-3.3, 1.4, 22.2], [-4.04, 4.09, 22.21], [-2.43, 3.09, 22.76], [-4.85, 0.43, 22.74], [-0.82, 2.07, 23.3], [-1.54, 4.77, 23.31], [-4.08, 0.21, 24.47], [-3.18, 2.87, 24.58], [-0.9, 3.65, 25.84], [-1.67, 0.97, 25.9], [-4.81, 0.02, 26.24], [-2.48, 2.68, 26.36], [-3.29, 4.33, 26.91], [-4.05, 1.7, 26.9], [-1.79, 2.56, 28.15], [-10.4, 2.33, 6.61], [-13.02, 3.16, 7.79], [-13.7, 0.51, 7.79], [-12.23, 4.76, 8.54], [-14.57, 2.14, 8.32], [-10.55, 3.79, 8.84], [-11.25, 1.12, 8.83], [-13.86, 1.93, 10.14], [-12.95, 4.59, 10.31], [-10.62, 0.05, 11.44], [-11.34, 2.74, 11.47], [-14.57, 1.72, 11.99], [-12.16, 4.38, 12.04], [-12.97, 0.71, 12.56], [-13.7, 3.4, 12.58], [-11.41, 4.15, 13.78], [-10.45, 1.51, 13.85], [-13.02, 2.26, 15.05], [-13.76, 4.95, 15.07], [-12.15, 3.95, 15.6], [-14.58, 1.29, 15.6], [-10.54, 2.94, 16.14], [-11.27, 0.32, 16.15], [-13.84, 1.07, 17.36], [-12.88, 3.74, 17.42], [-10.59, 4.49, 18.63], [-11.33, 1.87, 18.64], [-14.58, 0.86, 19.18], [-12.15, 3.52, 19.18], [-12.97, 5.16, 19.71], [-13.7, 2.54, 19.72], [-11.41, 3.29, 20.93], [-10.45, 0.65, 20.99], [-13.02, 1.4, 22.2], [-13.76, 4.09, 22.21], [-12.14, 3.08, 22.77], [-14.57, 0.43, 22.74], [-10.53, 2.07, 23.31], [-11.26, 4.77, 23.32], [-13.83, 0.22, 24.5], [-12.85, 2.9, 24.6], [-10.65, 3.67, 26.02], [-11.39, 1.02, 25.98], [-0.04, 0.02, 26.28], [-12.26, 2.69, 26.43], [-13.11, 4.33, 26.95], [-13.84, 1.7, 26.93], [-11.79, 2.47, 28.27], [-7.5, 3.76, 46.48], [-9.32, 2.65, 47.08], [-5.67, 1.51, 45.09], [-7.49, 0.11, 44.96], [-7.49, 4.13, 43.03], [-5.67, 2.74, 43.09], [-9.31, 1.49, 41.13], [-7.49, 0.11, 41.13], [-7.49, 4.15, 39.2], [-9.31, 2.76, 39.2], [-5.67, 1.49, 37.26], [-7.49, 0.11, 37.26], [-7.49, 4.15, 35.33], [-5.67, 2.76, 35.33], [-5.65, 1.48, 33.42], [-7.49, 0.11, 33.43], [-7.48, 4.17, 31.49], [-5.66, 2.79, 31.54], [-5.78, 1.4, 29.76], [-7.49, 5.27, 29.53], [-11.14, 3.76, 46.48], [-12.96, 2.65, 47.08], [-9.31, 1.51, 45.09], [-11.14, 0.11, 44.96], [-11.14, 4.13, 43.03], [-9.31, 2.74, 43.09], [-12.96, 1.49, 41.13], [-11.14, 0.11, 41.13], [-11.14, 4.15, 39.2], [-12.96, 2.76, 39.2], [-9.31, 1.49, 37.26], [-11.14, 0.11, 37.26], [-11.14, 4.15, 35.33], [-9.31, 2.76, 35.33], [-9.34, 1.47, 33.43], [-11.16, 0.08, 33.37], [-11.15, 4.14, 31.38], [-9.31, 2.76, 31.53], [-9.29, 1.18, 29.93], [-11.05, 5.23, 29.38], [-0.21, 3.76, 46.48], [-2.03, 2.65, 47.08], [-12.96, 1.51, 45.09], [-0.2, 0.11, 44.96], [-0.2, 4.13, 43.03], [-12.96, 2.74, 43.09], [-2.03, 1.49, 41.13], [-0.2, 0.11, 41.13], [-0.2, 4.15, 39.2], [-2.02, 2.76, 39.2], [-12.96, 1.49, 37.26], [-0.2, 0.11, 37.26], [-0.2, 4.15, 35.33], [-12.96, 2.76, 35.33], [-12.97, 1.49, 33.38], [-0.2, 0.07, 33.35], [-0.19, 4.18, 31.31], [-12.96, 2.73, 31.43], [-12.86, 1.27, 29.62], [-0.19, 0.05, 29.34], [-3.85, 3.76, 46.48], [-5.67, 2.65, 47.08], [-2.03, 1.51, 45.09], [-3.85, 0.11, 44.96], [-3.85, 4.13, 43.03], [-2.02, 2.74, 43.09], [-5.67, 1.49, 41.13], [-3.85, 0.11, 41.13], [-3.85, 4.15, 39.2], [-5.67, 2.76, 39.2], [-2.03, 1.49, 37.26], [-3.85, 0.11, 37.26], [-3.85, 4.15, 35.33], [-2.02, 2.76, 35.33], [-2.0, 1.51, 33.39], [-3.83, 0.1, 33.4], [-3.85, 4.21, 31.39], [-2.03, 2.79, 31.47], [-2.04, 1.31, 29.72], [-3.94, 0.12, 29.47]], "largest_force_eV_per_A": 0.051}, "notes_on_the_results": {"warnings": ["MgPdF₆'s bare levels, and so the dipole, are those of its partly filled plane, and may be far from a real surface's. So may the line-up, where the crystals hardly bond.", "The joined cell has next to no gap in r²SCAN, so the offsets depend on how the states there are filled."]}, "run_times": ["structure search with the learned potential PET-MAD and D3 (224 atoms): 518 s on 16 vCPUs (AMD EPYC).", "r²SCAN+rVV10 potentials and edges of a bulk crystal in our DFT code, 2 runs (2 to 8 atoms): 4 to 14 s each on 16 vCPUs (AMD EPYC, Intel Xeon).", "HSE06 band edges of a bulk crystal in our DFT code, 2 runs (2 to 8 atoms): 9 to 21 s each on 16 vCPUs (Intel Xeon).", "r²SCAN+rVV10 relaxation of a slab in our DFT code, 3 runs (80 to 224 atoms): 169 to 2,209 s each on 16 vCPUs (Intel Xeon).", "r²SCAN+rVV10 single point of a slab in our DFT code, 3 runs (80 to 224 atoms): 92 to 624 s each on 16 vCPUs (Intel Xeon)."]}